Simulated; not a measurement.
{"property": "how strain changes a point defect's energies", "host": "In0.5Ga0.5As ordered in (001) planes", "formula": "InGaAs2", "defect": "Te on a site of As paired with a vacancy of In", "symbol": "Te_As–v_In", "method": "Plane-wave PAW DFT, in a supercell of 256 sites with one k-point away from Γ, Gaussian smearing of 0.01 eV and no symmetry, at 0 K and without vibrations, dispersion or spin–orbit coupling. Each charge starts from its own lowest site, structure and spin, which a search of many sites, rebonded shapes and random moves had found in r²SCAN and HSE06, without strain and with an older build. Other low shapes or spins were tried again here, and any that came lower was taken. HSE06 relaxed the atoms to 0.005 eV/Å without strain, and to 0.01 at each strain of the series. DD-r²SCAN and r²SCAN each moved the atoms again, without strain. Each method has its own lattice and elastic constants, and its cutoff's middle is 390 eV in HSE06, 450 eV in DD-r²SCAN and 450 eV in r²SCAN. DD-r²SCAN is a dielectric-dependent global hybrid on r²SCAN, whose 8.0% of exact exchange is the inverse of r²SCAN's optical permittivity. Each relaxed cell was searched for lower electronic states, with an open shell's net spin held. A strained one starts from the unstrained structure and magnetic order, so another form may come lower under strain. Dipoles come from the stress less the perfect supercell's, averaged over the defect's own symmetry. Charged formation energies have Kumagai and Oba's correction, with r²SCAN's static permittivity and its slope in the strain. Their dipoles take the band edge's own slope, in place of the program's estimated offset.", "known_error": "Against measurements, and as a share of their mean size, HSE06 missed the volumes of 12 dopants in Si, Ge, GaAs and diamond by 20% on average, the pressure shifts of 16 levels in Si, Ge, GaAs and InP by 19%, and the traceless dipoles of 6 defects in Si and diamond by 26%, with every clear sign right. Most of those levels' shifts are largely the band's own. No other host was checked, and so no oxide or nitride.", "definitions": "Strain and stress are positive in tension. The conventional cell's a lies along x and its b in the plane of x and y, and tensors are listed as xx, yy, zz, yz, xz and xy. The elastic dipole is minus the formation energy's slope in the strain, with the atoms' chemical potentials fixed. The relaxation volume is that energy's slope in the pressure, where 1 Å³ is 6.24 meV/GPa. It's the crystal's change of volume at a fixed number of sites. An atom's listed neighbours are only its nearest, and may leave out bonds that are over about a tenth longer. So these volumes and the series leave out the new site that a vacancy's atom may take elsewhere, which its formation volume and enthalpy would include. This ordered cell's [1 0 0] is zinc blende's [1 1 0]. A charged defect's values depend on where its electrons go, and have the Fermi level tied to the valence band's top unless they name the conduction band. Where a strain splits either edge, dipoles and slopes take its mean, while the series takes the highest valence state and the lowest conduction one. Under biaxial strain the crystal is a film on the named plane with a free face, and under uniaxial stress a bar along the named direction with free sides, both by linear elasticity. Slopes are for the printed orientation under each equivalent plane or direction. The series takes at each sign the one that lowers the energy most, as if the defect could turn. Each charge is oriented and turned by itself, so the difference of two charges' printed slopes needn't be a level's. The values hold only for the printed form and its copies under the host's symmetry. Any form on an unlike site or along an unlike bond wasn't strained, though it can lie close in energy and have slopes of the other sign.", "notes": ["At the charge 0: Another spin lay close in the search, so the spin is uncertain.", "At a biaxial strain of +2% in HSE06, the charge -1 may have changed its form, as an atom moved 0.36 Å, its spin moved and its energy is 36 meV lower than the stresses account for."], "host_crystal": {"space_group": "P-4m2", "a_b_c_Å": {"HSE06": [4.16, 4.16, 5.926], "DD-r²SCAN": [4.144, 4.144, 5.91], "r²SCAN": [4.153, 4.153, 5.922]}, "volume_per_atom_Å3": {"HSE06": 25.64, "DD-r²SCAN": 25.38, "r²SCAN": 25.54}, "bulk_modulus_GPa": {"HSE06": 64, "DD-r²SCAN": 66, "r²SCAN": 64}, "elastic_constants_in_HSE06_GPa": {"C11": 119, "C12": 24, "C13": 47, "C33": 100, "C44": 47, "C66": 25}, "band_gap_eV": {"HSE06": 0.61, "DD-r²SCAN": 0.67, "r²SCAN": 0.3}, "gap_under_pressure_meV_per_GPa": {"HSE06": 103.9, "DD-r²SCAN": 99.5, "r²SCAN": 96.0}, "dipole_to_add_per_unit_charge_for_the_conduction_band_in_HSE06_eV": [5.9, 5.9, 8.3, 0.0, 0.0, 0.0]}, "states": [{"charge": 0, "net_spin_μB": 2, "structure_in_HSE06": {"point_group_within_0.04_Å": "m", "in_words": "One Te has 2 Ga at 2.69 Å and 1 In at 2.84 Å, and lies 0.36 Å from a site of As, which in the perfect crystal has 4 neighbours at a mean 2.56 Å. A site of In, which in the perfect crystal has 4 neighbours at a mean 2.62 Å, is empty, with 1 Te at 2.27 Å, 2 As at 2.31 Å and 1 As at 2.63 Å from its middle. The host's other largest moves are As by 0.35 Å and As by 0.35 Å. The largest moments, in μB, are 0.58 on As, 0.28 on As and 0.28 on As.", "nearest_atoms_Å": ["Te 0.00 0.87 0.73", "As -1.74 -0.89 -2.25", "As 1.74 -0.89 -2.25", "As 0.00 -2.93 0.91", "Ga -2.15 1.21 2.30", "Ga 2.15 1.21 2.30", "In 0.00 3.28 -0.78"]}, "Bader_charges_and_volumes_in_HSE06": "Te -0.56 e and 40.8 Å³; the perfect host's As -0.83 e and 31.3 Å³; the perfect host's Ga +0.83 e and 17.1 Å³; the perfect host's In +0.84 e and 22.9 Å³", "elastic_dipole_eV": {"HSE06": [-7.5, -5.3, -0.5, 0.8, 0.0, 0.0], "DD-r²SCAN": [-7.4, -5.7, -0.6, 0.9, 0.0, 0.0], "r²SCAN": [-7.5, -6.2, -1.2, 1.1, 0.0, 0.0]}, "relaxation_volume_Å3": {"HSE06": -11.4, "DD-r²SCAN": -11.3, "r²SCAN": -12.7}, "slopes_of_the_formation_energy": {"meV_per_%_of_biaxial_strain": {"(0 0 1)": {"HSE06": 123, "DD-r²SCAN": 125, "r²SCAN": 126}}, "meV_per_%_of_strain_under_uniaxial_stress": {"[1 0 0]": {"HSE06": 71, "DD-r²SCAN": 70, "r²SCAN": 68}, "[0 1 0]": {"HSE06": 49, "DD-r²SCAN": 53, "r²SCAN": 56}}}}, {"charge": -1, "net_spin_μB": 1, "structure_in_HSE06": {"point_group_within_0.04_Å": "m", "in_words": "One Te has 2 Ga at 2.68 Å and 1 In at 2.80 Å, and lies 0.31 Å from a site of As, which in the perfect crystal has 4 neighbours at a mean 2.56 Å. A site of In, which in the perfect crystal has 4 neighbours at a mean 2.62 Å, is empty, with 3 As at 2.28 to 2.31 Å and 1 Te at 2.31 Å from its middle. The host's other largest moves are As by 0.36 Å, As by 0.35 Å and As by 0.34 Å. The largest moments, in μB, are 0.28 on As and 0.26 on As.", "nearest_atoms_Å": ["Te 0.00 0.91 0.72", "As 0.00 -2.68 0.72", "As 1.72 -0.92 -2.24", "As -1.73 -0.92 -2.25", "Ga -2.14 1.17 2.31", "Ga 2.14 1.17 2.31", "In 0.00 3.29 -0.76"]}, "Bader_charges_and_volumes_in_HSE06": "Te -0.54 e and 39.7 Å³", "elastic_dipole_eV": {"HSE06": [-12.2, -5.4, -1.2, -0.4, 0.0, 0.0], "DD-r²SCAN": [-12.1, -5.3, -1.2, -0.4, 0.0, 0.0], "r²SCAN": [-11.7, -5.3, -1.4, -0.4, 0.0, 0.0]}, "relaxation_volume_Å3": {"HSE06": -16.0, "DD-r²SCAN": -15.2, "r²SCAN": -15.8}, "relaxation_volume_with_the_Fermi_level_at_the_conduction_band_Å3": {"HSE06": -32.6, "DD-r²SCAN": -31.2, "r²SCAN": -31.2}, "slopes_of_the_formation_energy": {"meV_per_%_of_biaxial_strain": {"(0 0 1)": {"HSE06": 164, "DD-r²SCAN": 162, "r²SCAN": 157}}, "meV_per_%_of_strain_under_uniaxial_stress": {"[1 0 0]": {"HSE06": 115, "DD-r²SCAN": 114, "r²SCAN": 110}, "[0 1 0]": {"HSE06": 45, "DD-r²SCAN": 45, "r²SCAN": 45}}}}, {"charge": -2, "net_spin_μB": 0, "structure_in_HSE06": {"point_group_within_0.04_Å": "m", "in_words": "One Te has 2 Ga at 2.68 Å and 1 In at 2.81 Å, and lies 0.33 Å from a site of As, which in the perfect crystal has 4 neighbours at a mean 2.56 Å. A site of In, which in the perfect crystal has 4 neighbours at a mean 2.62 Å, is empty, with 3 As at 2.25 to 2.27 Å and 1 Te at 2.30 Å from its middle. The host's other largest moves are As by 0.38 Å, As by 0.38 Å and As by 0.36 Å.", "nearest_atoms_Å": ["Te -0.90 0.00 -0.71", "As 0.91 -1.75 2.13", "As 0.91 1.75 2.13", "As 2.67 0.00 -0.71", "Ga -1.17 2.15 -2.29", "Ga -1.17 -2.15 -2.29", "In -3.29 0.00 0.77"]}, "Bader_charges_and_volumes_in_HSE06": "Te -0.52 e and 39.2 Å³", "elastic_dipole_eV": {"HSE06": [-9.0, -7.7, -1.4, 0.0, -0.5, 0.0], "DD-r²SCAN": [-8.9, -7.6, -1.2, 0.0, -0.5, 0.0], "r²SCAN": [-8.9, -7.7, -1.5, 0.0, -0.5, 0.0]}, "relaxation_volume_Å3": {"HSE06": -15.4, "DD-r²SCAN": -14.6, "r²SCAN": -15.4}, "relaxation_volume_with_the_Fermi_level_at_the_conduction_band_Å3": {"HSE06": -48.7, "DD-r²SCAN": -46.5, "r²SCAN": -46.2}, "slopes_of_the_formation_energy": {"meV_per_%_of_biaxial_strain": {"(0 0 1)": {"HSE06": 154, "DD-r²SCAN": 153, "r²SCAN": 151}}, "meV_per_%_of_strain_under_uniaxial_stress": {"[1 0 0]": {"HSE06": 82, "DD-r²SCAN": 82, "r²SCAN": 81}, "[0 1 0]": {"HSE06": 69, "DD-r²SCAN": 68, "r²SCAN": 68}}}}], "levels": [{"transition": "(0/-1)", "above_the_valence_band_eV": {"HSE06": 0.23, "DD-r²SCAN": 0.24, "r²SCAN": 0.08}, "growth_of_its_distance_from_the_valence_band_meV_per_GPa": {"HSE06": -29, "DD-r²SCAN": -24, "r²SCAN": -19}, "growth_of_its_distance_from_the_conduction_band_meV_per_GPa": {"HSE06": 132, "DD-r²SCAN": 124, "r²SCAN": 115}}, {"transition": "(-1/-2)", "notes": ["In r²SCAN it lies outside the gap."], "above_the_valence_band_eV": {"HSE06": 0.45, "DD-r²SCAN": 0.47, "r²SCAN": 0.32}, "growth_of_its_distance_from_the_valence_band_meV_per_GPa": {"HSE06": 4, "DD-r²SCAN": 4, "r²SCAN": 2}, "growth_of_its_distance_from_the_conduction_band_meV_per_GPa": {"HSE06": 100, "DD-r²SCAN": 95, "r²SCAN": 94}}], "agreement_of_the_methods": "Each of the defect's volumes and slopes has 3 methods. Of the 18 that aren't close to zero, they agree on every sign, and their range is a median 5% of the largest size. They agree on the order of the charges' volumes.", "series_in_HSE06": {"hydrostatic_pressure": {"volume_change_%": [-1.5, 0.0, 1.5], "pressure_GPa": [1.0, 0.0, -0.92], "band_gap_eV": [0.708, 0.608, 0.509], "charge_0": {"change_in_formation_energy_meV": [-78, 0, 58], "mean_distance_from_Te_to_its_2_nearest_Ga_Å": [2.676, 2.685, 2.695], "mean_distance_from_an_empty_site_of_In_to_its_neighbours_Å": [2.335, 2.383, 2.431]}, "charge_-1": {"change_in_formation_energy_meV": [-106, 0, 87], "mean_distance_from_Te_to_its_2_nearest_Ga_Å": [2.671, 2.681, 2.691], "mean_distance_from_an_empty_site_of_In_to_its_neighbours_Å": [2.264, 2.303, 2.343]}, "charge_-2": {"change_in_formation_energy_meV": [-102, 0, 86], "mean_distance_from_Te_to_its_2_nearest_Ga_Å": [2.669, 2.68, 2.691], "mean_distance_from_an_empty_site_of_In_to_its_neighbours_Å": [2.233, 2.267, 2.301]}, "(0/-1)_above_the_valence_band_eV": [0.206, 0.233, 0.262], "(-1/-2)_above_the_valence_band_eV": [0.454, 0.451, 0.449]}, "biaxial_strain_on_(0 0 1)": {"strain_%": [-2.0, -1.0, 0.0, 1.0, 2.0], "stress_GPa": [-2.12, -1.02, 0.0, 0.96, 1.85], "volume_change_per_unit_strain": 1.05, "band_gap_eV": [0.675, 0.645, 0.608, 0.566, 0.484], "rise_of_the_valence_top_beyond_its_mean_slope_meV": [7, 2, 0, 1, 41], "what_spin–orbit_coupling_would_add_to_that_rise_meV": [1, 0, 0, 0, -10], "charge_0": {"change_in_formation_energy_meV": [-316, -140, 0, 107, 184], "mean_distance_from_Te_to_its_2_nearest_Ga_Å": [2.672, 2.678, 2.685, 2.694, 2.704], "mean_distance_from_an_empty_site_of_In_to_its_neighbours_Å": [2.322, 2.352, 2.383, 2.413, 2.446]}, "charge_-1": {"change_in_formation_energy_meV": [-380, -177, 0, 151, 187], "mean_distance_from_Te_to_its_2_nearest_Ga_Å": [2.66, 2.671, 2.681, 2.692, 2.707], "mean_distance_from_an_empty_site_of_In_to_its_neighbours_Å": [2.264, 2.282, 2.303, 2.327, 2.393]}, "charge_-2": {"change_in_formation_energy_meV": [-349, -164, 0, 145, 200], "mean_distance_from_Te_to_its_2_nearest_Ga_Å": [2.661, 2.67, 2.68, 2.69, 2.701], "mean_distance_from_an_empty_site_of_In_to_its_neighbours_Å": [2.238, 2.252, 2.267, 2.284, 2.301]}, "(0/-1)_above_the_valence_band_eV": [0.169, 0.196, 0.233, 0.278, 0.237], "(-1/-2)_above_the_valence_band_eV": [0.482, 0.464, 0.451, 0.444, 0.463]}, "uniaxial_stress_along_[1 0 0]_unless_another_is_named": {"strain_%": [-1.0, 0.0, 1.0], "stress_GPa": [-0.99, 0.0, 0.95], "volume_change_per_unit_strain": 0.52, "band_gap_eV": [0.587, 0.608, 0.552], "rise_of_the_valence_top_beyond_its_mean_slope_meV": [39, 0, 36], "what_spin–orbit_coupling_would_add_to_that_rise_meV": [-29, 0, -25], "charge_0": {"direction": ["[1 0 0]", null, "[0 1 0]"], "change_in_formation_energy_meV": [-78, 0, 43], "mean_distance_from_Te_to_its_2_nearest_Ga_Å": [2.675, 2.685, 2.685], "mean_distance_from_an_empty_site_of_In_to_its_neighbours_Å": [2.369, 2.383, 2.397]}, "charge_-1": {"direction": ["[1 0 0]", null, "[0 1 0]"], "change_in_formation_energy_meV": [-162, 0, 8], "mean_distance_from_Te_to_its_2_nearest_Ga_Å": [2.671, 2.681, 2.681], "mean_distance_from_an_empty_site_of_In_to_its_neighbours_Å": [2.289, 2.303, 2.311]}, "charge_-2": {"direction": ["[1 0 0]", null, "[0 1 0]"], "change_in_formation_energy_meV": [-162, 0, -6], "mean_distance_from_Te_to_its_2_nearest_Ga_Å": [2.68, 2.68, 2.69], "mean_distance_from_an_empty_site_of_In_to_its_neighbours_Å": [2.261, 2.267, 2.276]}, "(0/-1)_above_the_valence_band_eV": [0.15, 0.233, 0.198], "(-1/-2)_above_the_valence_band_eV": [0.45, 0.451, 0.437]}}, "run_times": ["r²SCAN relaxation and search for lower states of the perfect supercell, in the DFT code (256 atoms): 312 s on 32 vCPUs (AMD EPYC).", "r²SCAN relaxation, in the DFT code, 5 runs (255 atoms): 470 to 1,111 s each on 32 vCPUs (AMD EPYC 9755, Intel Xeon 6975P-C).", "r²SCAN relaxation, in the DFT code (255 atoms): 610 s on 16 vCPUs (AMD EPYC 9755).", "HSE06 relaxation and search for lower states of the perfect supercell, in the DFT code (256 atoms): 104 s on one H200.", "HSE06 relaxation, in the DFT code, 2 runs (255 atoms): 38 to 50 s each on one H100.", "HSE06 relaxation and search for lower states, in the DFT code, 4 runs (255 atoms): 121 to 196 s each on one H100.", "HSE06 relaxations and searches for lower states under strain of the perfect supercell, in the DFT code, 4 runs (256 atoms): 194 to 353 s each on one H200.", "HSE06 relaxations and searches for lower states under strain, in the DFT code, 3 runs (255 atoms): 854 to 916 s each on one H100.", "DD-r²SCAN relaxation and search for lower states of the perfect supercell, in the DFT code (256 atoms): 133 s on one H200.", "DD-r²SCAN relaxation and search for lower states, in the DFT code, 3 runs (255 atoms): 150 to 176 s each on one H100.", "r²SCAN relaxation and search for lower states, in the DFT code, 3 runs (255 atoms): 675 to 1,782 s each on 32 vCPUs (AMD EPYC 9755, Intel Xeon 6975P-C)."]}